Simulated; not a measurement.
{"material": "F-43m GaP(110) on Fm-3m K₂S(110)", "family": "junctions of semiconductors and insulators", "design": {"substrate": "K2S", "film": "GaP", "fit": 1}, "method": "One abrupt interface between two stoichiometric slabs in vacuum, at 0 K, with the film strained to the substrate. Indices are on the axes of each space group's standard setting. Each crystal was relaxed beforehand in r²SCAN+rVV10 in VASP. The learned potential PET-MAD ranked its faces and endings, and with D3 chose the arrangement, and but for magnetic metals and some other magnets set the film's thinning and inner displacements and each slab's far face, which DFT holds as they are. r²SCAN+rVV10 in our DFT code (PAW, 480 eV, dipole correction) relaxed up to 6 Å on each side of the interface, and the same atoms of each slab alone, for up to three pairs of endings. The values are those of the pair with the highest work of separation less the cost of its two cuts, which is the potential's less what the bare slabs gain in DFT. Band edges are those of the unstrained bulk crystals in HSE06, plus any spin–orbit shift from r²SCAN in VASP, lined up by the atoms' potentials in each slab's middle, and followed to the interface along any field there.", "check_against_measurements": {"summary": "The valence offsets were compared with published measurements on 103 pairs, whatever face was measured, and the conduction offsets on 40, many of them derived from measured gaps. They were 0.91 and 0.93 eV off (root mean square). Half of the valence offsets were within 0.38 eV, but 19 missed by over 1 eV, and the worst by 3.9 eV. Sorted afterwards, those with a face that is said to be made neutral by a partly filled plane, or with a warning of a field, did no better than predicting no change, and those with a gap of over 6 eV were about 1.2 eV off. The work and the dipole are unchecked. About a fifth of the library was added after this comparison: most of its magnets, ordered alloys and semimetals, every crystal of over 24 atoms, and those with Pr, Nd or a noble gas.", "properties": {"valence offset": {"bar": "missed, with a mean error in a change of 0.92 eV, against a bar of 0.35 and 1.76 for predicting no change", "least_change_taken_as_resolved": "0.95 eV"}, "conduction offset": {"bar": "missed, with a mean error in a change of 0.70 eV, against a bar of 0.35 and 1.42 for predicting no change", "least_change_taken_as_resolved": "0.95 eV"}}}, "known_limit": "Our DFT code often warns that a k-mesh, which is shifted off Γ, lacks the crystal's symmetry. For 107 bulk crystals with that warning, the HSE06 gaps were within 0.1 eV of VASP's. Its effect on the slabs is untested.", "warnings": ["Nothing tests how far the two crystals would react in time, or whether this interface could be grown. Other faces, endings or oxygen contents can give very different values."], "caution": "Some of these results are doubtful; see the notes after them.", "substrate": {"formula": "K2S", "space_group": "Fm-3m", "lattice_lengths_A": [7.365, 7.365, 7.365], "face": "(110)", "cells_in_the_ending": 1, "outer_planes_before_relaxing": "K₂S, K₂S at 2.6 Å", "on_the_relaxed_bare_face": "each element's outermost atom lies at a depth of 0.0 Å for K and 0.2 Å for S", "hse06_gap_eV": 3.36, "r2scan_rvv10_gap_without_spin_orbit_coupling_eV": 2.68, "spin_orbit_coupling_included": false, "bare_ionisation_energy_eV": 4.56, "bare_electron_affinity_eV": 1.2}, "film": {"formula": "GaP", "space_group": "F-43m", "lattice_lengths_A": [5.434, 5.434, 5.434], "face": "(110)", "cells_in_the_ending": 1, "outer_planes_before_relaxing": "GaP, GaP at 1.9 Å", "on_the_relaxed_bare_face": "each element's outermost atom lies at a depth of 0.0 Å for P and 0.6 Å for Ga", "note": "The lattice lengths are the unstrained crystal's, and the bare levels the strained film's.", "hse06_gap_eV": 2.21, "r2scan_rvv10_gap_without_spin_orbit_coupling_eV": 1.79, "spin_orbit_coupling_included": true, "bare_ionisation_energy_eV": 5.62, "bare_electron_affinity_eV": 3.41}, "fit": "2 cells of GaP(110) on 1 of K₂S(110), with [001] along [1-10], in 38.4 Å² and 61 atoms; the film is strained by −4.2% and −4.2% in the plane and +2.7% along its normal", "values": {"valence_offset_eV": 1.76, "conduction_offset_eV": 0.62, "work_of_separation_J_per_m2": 0.68, "shortest_distance_across_A": 2.34, "interface_dipole_eV": 2.82, "alignment": "staggered (type II), with the lower conduction edge in K₂S and the higher valence edge in GaP"}, "standard_errors": {}, "definitions": {"valence_offset_eV": "The film's valence edge less the substrate's.", "conduction_offset_eV": "The film's conduction edge less the substrate's.", "work_of_separation_J_per_m2": "The energy to part the interface into two relaxed slabs, with the film still strained.", "shortest_distance_across_A": "The shortest distance between an atom of the substrate and one of the film.", "interface_dipole_eV": "How far joining raises the film's levels against the substrate's, from where a common vacuum level puts them."}, "search": ["the learned potential PET-MAD, with D3's dispersion, relaxed 32 placings, and has a work of separation of 0.73 J/m² for this one", "K₂S ends, before relaxing and in one cell of its face, in K₂S, K₂S at 2.6 Å", "GaP ends, before relaxing and in one cell of its face, in GaP, GaP at 1.9 Å"], "other_endings": [], "bonding": "shortest distance across 2.34 Å (Ga–S, the film's atom first); contacts within 1.17 times their covalent radii and 0.7 Å of both atoms' shortest: Ga–S 2.6 per nm² at 2.34 Å, P–K 7.8 per nm² at 3.02–3.42 Å, Ga–K 2.6 per nm² at 3.31 Å", "structure": {"cell_A": [[5.208, 0.0, 0.0], [0.0, 7.365, 0.0], [0.0, 0.0, 50.4]], "symbols": "K K S K K S K K S K K S K K S K K S K K S Ga P Ga P Ga P Ga P Ga P Ga P Ga P Ga P Ga P Ga P Ga P Ga P Ga P Ga P Ga P Ga P Ga P Ga P Ga P Ga P", "substrate_atoms": 21, "positions_from_the_learned_potential_A": [[2.6, 1.71, 7.28], [2.6, 5.66, 7.28], [5.2, 7.36, 7.44], [5.2, 5.51, 9.91], [5.2, 1.86, 9.91], [2.6, 3.68, 9.79], [2.6, 1.84, 12.46], [2.6, 5.52, 12.46], [0.0, 0.0, 12.46], [0.0, 5.52, 15.06], [0.0, 1.84, 15.06], [2.6, 3.68, 15.06], [2.6, 1.84, 17.66], [2.6, 5.52, 17.66], [0.0, 0.0, 17.66], [5.15, 5.56, 20.32], [0.11, 1.96, 20.11], [2.63, 3.68, 20.23], [3.0, 1.18, 22.2], [1.56, 4.37, 23.18], [0.45, 0.04, 22.8], [2.0, 5.88, 42.49], [0.84, 4.04, 43.12], [5.0, 4.05, 40.99], [3.63, 5.89, 40.86], [2.38, 5.89, 38.9], [1.01, 4.05, 38.95], [5.0, 4.05, 36.96], [3.64, 5.89, 36.96], [2.4, 5.89, 34.99], [1.04, 4.05, 34.99], [5.0, 4.05, 33.02], [3.64, 5.89, 33.02], [2.4, 5.89, 31.04], [1.04, 4.05, 31.04], [4.97, 4.04, 29.12], [3.63, 5.91, 29.08], [2.4, 5.94, 27.09], [1.08, 4.04, 27.21], [4.6, 4.07, 25.7], [3.48, 5.89, 25.03], [2.0, 2.2, 42.49], [0.84, 0.36, 43.12], [5.0, 0.36, 40.99], [3.63, 2.2, 40.86], [2.38, 2.21, 38.9], [1.01, 0.36, 38.95], [5.0, 0.37, 36.96], [3.64, 2.21, 36.96], [2.4, 2.21, 34.99], [1.04, 0.37, 34.99], [5.0, 0.37, 33.02], [3.64, 2.21, 33.02], [2.4, 2.21, 31.04], [1.04, 0.37, 31.04], [5.02, 0.37, 29.04], [3.63, 2.19, 29.07], [2.4, 2.15, 27.06], [0.98, 0.36, 27.0], [4.9, 0.34, 25.0], [3.52, 2.23, 25.0]], "relaxed_positions_A": [[2.6, 1.71, 7.28], [2.6, 5.66, 7.28], [5.2, 7.36, 7.44], [5.2, 5.51, 9.91], [5.2, 1.86, 9.91], [2.6, 3.68, 9.79], [2.6, 1.84, 12.46], [2.6, 5.52, 12.46], [0.0, 0.0, 12.46], [0.0, 5.52, 15.06], [0.0, 1.84, 15.06], [2.6, 3.68, 15.06], [2.6, 1.84, 17.66], [2.6, 5.52, 17.66], [0.0, 0.0, 17.66], [5.15, 5.56, 20.34], [0.09, 1.95, 20.14], [2.62, 3.67, 20.2], [2.98, 1.18, 22.23], [1.54, 4.38, 23.21], [0.43, 0.03, 22.79], [2.01, 5.88, 42.52], [0.84, 4.04, 43.16], [5.01, 4.04, 41.02], [3.64, 5.89, 40.9], [2.38, 5.89, 38.93], [1.01, 4.05, 38.99], [5.0, 4.05, 36.99], [3.64, 5.89, 36.99], [2.4, 5.89, 35.02], [1.04, 4.05, 35.02], [5.0, 4.05, 33.05], [3.64, 5.89, 33.05], [2.4, 5.89, 31.07], [1.04, 4.05, 31.07], [4.97, 4.04, 29.14], [3.63, 5.91, 29.1], [2.41, 5.94, 27.1], [1.09, 4.04, 27.22], [4.6, 4.08, 25.72], [3.48, 5.9, 25.02], [2.01, 2.2, 42.52], [0.84, 0.36, 43.16], [5.01, 0.36, 41.02], [3.64, 2.2, 40.9], [2.38, 2.21, 38.93], [1.01, 0.36, 38.99], [5.0, 0.36, 36.99], [3.64, 2.21, 36.99], [2.4, 2.21, 35.02], [1.04, 0.36, 35.02], [5.0, 0.36, 33.05], [3.64, 2.21, 33.05], [2.4, 2.21, 31.07], [1.04, 0.36, 31.07], [5.02, 0.37, 29.07], [3.63, 2.19, 29.08], [2.41, 2.15, 27.07], [0.99, 0.36, 27.01], [4.91, 0.34, 25.0], [3.52, 2.24, 25.0]], "largest_force_eV_per_A": 0.046}, "notes_on_the_results": {"warnings": ["The joined cell has rearranged, moving an atom of K in K₂S by 1.6 Å, and another search could end elsewhere."]}, "run_times": ["structure search with the learned potential PET-MAD and D3 (61 atoms): 168 s on 16 vCPUs (AMD EPYC).", "r²SCAN+rVV10 potentials and edges of a bulk crystal in our DFT code, 2 runs (2 to 3 atoms): 3 to 11 s each on 16 vCPUs (AMD EPYC).", "HSE06 band edges of a bulk crystal in our DFT code, 2 runs (2 to 3 atoms): 8 s each on 16 vCPUs (AMD EPYC, Intel Xeon).", "r²SCAN+rVV10 relaxation of a slab in our DFT code, 3 runs (21 to 61 atoms): 24 to 52 s each on 16 vCPUs (AMD EPYC, Intel Xeon).", "r²SCAN+rVV10 single point of a slab in our DFT code, 3 runs (21 to 61 atoms): 18 to 65 s each on 16 vCPUs (AMD EPYC, Intel Xeon)."]}